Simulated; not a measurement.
{"title": "Y dissolved in ordered Ti₂CN", "series": ["Guests in ordered Ti₂CN, on the Ti site", "Y in conducting nitrides, on a metal's site"], "method": "Plane-wave PAW DFT in our DFT code, in a neutral periodic cell of the ideal crystal, of fixed size, at 0 K, with no zero-point energy or spin–orbit coupling. The learned potential PET-OMat-S 1.0 proposed starting structures, and gives none of the values. r²SCAN relaxed them with quicker settings: a 2×2×2 k-mesh, a smearing of 0.2 eV, coarser grids, larger cores for a host's late metals, and plane waves that fade out around 390 eV. r²SCAN's energies are single points at those structures, on a 6×6×6 mesh (interpolated from a coarser one) with that cutoff at 510 eV and a search for lower electronic and magnetic states, and are extrapolated from a smearing of 0.1 eV to none. PBEsol, RPBE and optB86b-vdW gave single points on the coarse mesh, with spin only where r²SCAN has moments and with those structures stretched to each one's own lattice, and take r²SCAN's correction for the mesh.", "definitions": "A solution energy is that of putting one guest atom in the crystal, and is positive where that costs energy. The guest comes from hexagonal close-packed Y. A removed host atom joins its own pure element (hexagonal close-packed Ti; diamond; N₂ gas), so energies for different sites aren't for one equilibrium. A relaxation volume is by how much the defect would swell the crystal at a fixed shape (which the bulk modulus also assumes), from the cell's pressure. The strain energy is roughly what that swelling would take off the solution energy, and hasn't been taken off.", "known_errors": "These solution energies haven't been checked against measurements. In tests, a final mesh 1.6 times as dense moved 9 solution energies by 0.03 eV on average (0.9% of their size, and 0.06 eV at most). Cells of twice the size moved 15 solution energies by 0.05 eV on average (1.4% of their size, and 0.19 eV at most). VASP in our DFT code's place moved 9 solution energies by 0.01 eV on average (0.3% of their size, and 0.03 eV at most).", "host": {"name": "ordered Ti₂CN", "structure": "rock salt with C and N in the γ-LiFeO₂ order, as a model of the random alloy", "space_group": "I4_1/amd (141)", "r²SCAN lattice constants, Å": [4.272, 4.272, 8.582], "r²SCAN bulk modulus, GPa": 280, "supercell": "128 sites, at least 12.08 Å from their images", "formation energy, eV per atom": {"r²SCAN": -1.54, "PBEsol": -1.47, "RPBE": -1.24, "optB86b-vdW": -1.49}, "r²SCAN mean Bader charges, e": {"Ti": 1.83, "C": -1.9, "N": -1.76}}, "sites": {"on the Ti site": {"solution energy, eV": {"against pure Ti": {"r²SCAN": 2.35, "PBEsol": 2.43, "RPBE": 2.18, "optB86b-vdW": 2.26}}, "agreement": "r²SCAN, PBEsol, RPBE and optB86b-vdW put it from 2.18 to 2.43 eV, a spread of 11% of r²SCAN's value.", "in r²SCAN": {"guest's nearest atoms' distances, Å": {"N": [2.24, 2.26, 2.26], "C": [2.26, 2.26, 2.31]}, "guest's Bader charge, e": 1.77, "guest's Bader volume, Å³": 10.9, "guest's moment, μB": 0.0, "relaxation volume, Å³": 10.3, "those distances in the perfect crystal, Å": {"C": [2.12, 2.14, 2.14], "N": [2.14, 2.14, 2.17]}, "guest's distance from the site, Å": 0.07, "largest move of a host atom, Å": 0.13, "strain energy of the fixed cell, eV": 0.07, "atoms around the guest (x y z from it, Å)": "N 0.00 0.00 -2.24; N 2.26 0.00 0.04; N -2.26 0.00 0.04; C 0.00 -2.26 0.05; C 0.00 2.26 0.05; C 0.00 0.00 2.31; Ti 0.00 2.20 -2.11; Ti 0.00 -2.20 -2.11; Ti 2.16 0.00 -2.16; Ti -2.16 0.00 -2.15; Ti 2.15 2.18 0.02; Ti 2.15 -2.18 0.02; Ti -2.16 2.18 0.02; Ti -2.16 -2.18 0.02; Ti 0.00 2.16 2.19; Ti 0.00 -2.16 2.19; Ti 2.14 0.00 2.24; Ti -2.14 0.00 2.24"}}}, "run_times": ["r²SCAN relaxation of the perfect supercell, in our DFT code (128 atoms): 63 s on 16 vCPUs (AMD EPYC).", "r²SCAN single points at the full cutoff, on the fine mesh with a search for lower electronic states, and on the coarse mesh, in our DFT code (128 atoms): 909 s on 16 vCPUs (AMD EPYC).", "single points in PBEsol, RPBE, optB86b-vdW, in our DFT code (128 atoms): 143 s on 8 vCPUs (AMD EPYC).", "relaxations of a reference crystal or molecule in each functional, in our DFT code, 10 runs (2 to 8 atoms): 5 to 119 s each on 8 vCPUs (AMD EPYC).", "a search for single sites' forms with the learned potential PET-OMat-S 1.0, which only proposes structures (128 atoms): 58 s on 4 vCPUs (AMD EPYC).", "r²SCAN relaxations of one site, in our DFT code (128 atoms): 92 s on 8 vCPUs (AMD EPYC 9755).", "r²SCAN single points at the full cutoff, on the fine mesh with a search for lower electronic states, and on the coarse mesh, in our DFT code (128 atoms): 37 s on one H100.", "single points in PBEsol, RPBE, optB86b-vdW, in our DFT code (128 atoms): 14 s on one H100."]}